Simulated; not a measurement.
{"series": "Ordered monolayers: R = 12,12,12-trifluorododecyl; bare NiAl(110); 4.33 molecules per nm²", "what_changes": "the head", "about": "These values are gathered from the members' own records, and the series may have further members that aren't given here. A pair of members is compared in the methods that have both. The methods disagree on it if two put it in opposite orders, each by more than any stated margin, and it's otherwise too close to tell if one is within that margin. Signs are counted likewise. A percentage is null where the mean size is within the margin. Agreement between methods doesn't show that they're right.", "quantities": [{"quantity": "the energy of the equation, per molecule, in eV", "methods_and_checks": ["Plane-wave PAW DFT in VASP 6.6.1, at 0 K with no vibrations. rev-vdW-DF2 relaxed the structures, and r²SCAN+rVV10, optB88-vdW and BEEF-vdW are single points on those. These calculations missed our marks against measured monolayers, as their changes of work function are off by 69 to 87%, mostly too negative, and their energies are unchecked. A second, harder search of 55 random layers found a packing over 0.1 eV lower for 3 of them, by up to 0.3 eV (16%). It moved their changes of work function, which depend strongly on the packing, by about 0.14 eV (12%) on average, and by up to 1.6 eV."], "members": [{"member": "R–COOH → RCOO* + ½ H₂", "rev-vdW-DF2": -2.51, "r²SCAN+rVV10": -2.52, "optB88-vdW": -3.1, "BEEF-vdW": -2.23}, {"member": "R–PO(OH)₂ → RPO₃H* + ½ H₂", "rev-vdW-DF2": -3.3, "r²SCAN+rVV10": -3.36, "optB88-vdW": -3.92, "BEEF-vdW": -2.94}, {"member": "R–SH → RS* + ½ H₂", "rev-vdW-DF2": -2.12, "r²SCAN+rVV10": -2.23, "optB88-vdW": -2.47, "BEEF-vdW": -1.65}], "agreement": {"margin": 0.1, "all methods": {"on_each_member's_sign": {"agree": 3, "disagree": 0}, "on_each_pair's_order": {"agree": 3, "disagree": 0}}, "r²SCAN+rVV10 against rev-vdW-DF2": {"on_each_member's_sign": {"agree": 3, "disagree": 0}, "on_each_pair's_order": {"agree": 3, "disagree": 0}, "mean_difference": -0.06, "mean_absolute_difference_as_percent_of_the_mean_size": 2.3, "mean_absolute_difference_in_changes_between_members_as_percent_of_their_mean_size": 8.5}, "optB88-vdW against rev-vdW-DF2": {"on_each_member's_sign": {"agree": 3, "disagree": 0}, "on_each_pair's_order": {"agree": 3, "disagree": 0}, "mean_difference": -0.52, "mean_absolute_difference_as_percent_of_the_mean_size": 19.7, "mean_absolute_difference_in_changes_between_members_as_percent_of_their_mean_size": 22.9}, "BEEF-vdW against rev-vdW-DF2": {"on_each_member's_sign": {"agree": 3, "disagree": 0}, "on_each_pair's_order": {"agree": 3, "disagree": 0}, "mean_difference": 0.37, "mean_absolute_difference_as_percent_of_the_mean_size": 14.0, "mean_absolute_difference_in_changes_between_members_as_percent_of_their_mean_size": 16.1}}}, {"quantity": "the change of work function, in eV", "methods_and_checks": ["Plane-wave PAW DFT in VASP 6.6.1, at 0 K with no vibrations. rev-vdW-DF2 relaxed the structures, and r²SCAN+rVV10, optB88-vdW and BEEF-vdW are single points on those. These calculations missed our marks against measured monolayers, as their changes of work function are off by 69 to 87%, mostly too negative, and their energies are unchecked. A second, harder search of 55 random layers found a packing over 0.1 eV lower for 3 of them, by up to 0.3 eV (16%). It moved their changes of work function, which depend strongly on the packing, by about 0.14 eV (12%) on average, and by up to 1.6 eV."], "members": [{"member": "R–COOH → RCOO* + ½ H₂", "rev-vdW-DF2": -0.42, "r²SCAN+rVV10": -0.57, "optB88-vdW": -0.39, "BEEF-vdW": -0.33}, {"member": "R–PO(OH)₂ → RPO₃H* + ½ H₂", "rev-vdW-DF2": -0.19, "r²SCAN+rVV10": -0.29, "optB88-vdW": -0.17, "BEEF-vdW": -0.12}, {"member": "R–SH → RS* + ½ H₂", "rev-vdW-DF2": -0.22, "r²SCAN+rVV10": -0.34, "optB88-vdW": -0.16, "BEEF-vdW": -0.1}], "agreement": {"margin": 0.3, "all methods": {"on_each_member's_sign": {"agree": 1, "disagree": 0, "too_close_to_tell": 2}, "on_each_pair's_order": {"agree": 0, "disagree": 0, "too_close_to_tell": 3}}, "r²SCAN+rVV10 against rev-vdW-DF2": {"on_each_member's_sign": {"agree": 1, "disagree": 0, "too_close_to_tell": 2}, "on_each_pair's_order": {"agree": 0, "disagree": 0, "too_close_to_tell": 3}, "mean_difference": -0.123, "mean_absolute_difference_as_percent_of_the_mean_size": null, "mean_absolute_difference_in_changes_between_members_as_percent_of_their_mean_size": null}, "optB88-vdW against rev-vdW-DF2": {"on_each_member's_sign": {"agree": 1, "disagree": 0, "too_close_to_tell": 2}, "on_each_pair's_order": {"agree": 0, "disagree": 0, "too_close_to_tell": 3}, "mean_difference": 0.0367, "mean_absolute_difference_as_percent_of_the_mean_size": null, "mean_absolute_difference_in_changes_between_members_as_percent_of_their_mean_size": null}, "BEEF-vdW against rev-vdW-DF2": {"on_each_member's_sign": {"agree": 1, "disagree": 0, "too_close_to_tell": 2}, "on_each_pair's_order": {"agree": 0, "disagree": 0, "too_close_to_tell": 3}, "mean_difference": 0.0933, "mean_absolute_difference_as_percent_of_the_mean_size": null, "mean_absolute_difference_in_changes_between_members_as_percent_of_their_mean_size": null}}}]}